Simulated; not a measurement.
{"material": "P-3m1 Ge₂Sb₂Te₅(0001) on I-42m Zr₃GeO₈(001)", "family": "junctions of semiconductors and insulators", "design": {"substrate": "Zr3GeO8", "film": "Ge2Sb2Te5", "fit": 1}, "method": "One abrupt interface between two stoichiometric slabs in vacuum, at 0 K, with the film strained to the substrate. Indices are on the axes of each space group's standard setting. Each crystal was relaxed beforehand in r²SCAN+rVV10 in VASP. The learned potential PET-MAD ranked its faces and endings, and with D3 chose the arrangement, and but for magnetic metals and some other magnets set the film's thinning and inner displacements and each slab's far face, which DFT holds as they are. r²SCAN+rVV10 in our DFT code (PAW, 480 eV, dipole correction) relaxed up to 6 Å on each side of the interface, and the same atoms of each slab alone, for up to three pairs of endings. The values are those of the pair with the highest work of separation less the cost of its two cuts, which is the potential's less what the bare slabs gain in DFT. Band edges are those of the unstrained bulk crystals in HSE06, plus any spin–orbit shift from r²SCAN in VASP, lined up by the atoms' potentials in each slab's middle, and followed to the interface along any field there.", "check_against_measurements": {"summary": "The valence offsets were compared with published measurements on 103 pairs, whatever face was measured, and the conduction offsets on 40, many of them derived from measured gaps. They were 0.91 and 0.93 eV off (root mean square). Half of the valence offsets were within 0.38 eV, but 19 missed by over 1 eV, and the worst by 3.9 eV. Sorted afterwards, those with a face that is said to be made neutral by a partly filled plane, or with a warning of a field, did no better than predicting no change, and those with a gap of over 6 eV were about 1.2 eV off. The work and the dipole are unchecked. About a fifth of the library was added after this comparison: most of its magnets, ordered alloys and semimetals, every crystal of over 24 atoms, and those with Pr, Nd or a noble gas.", "properties": {"valence offset": {"bar": "missed, with a mean error in a change of 0.92 eV, against a bar of 0.35 and 1.76 for predicting no change", "least_change_taken_as_resolved": "0.95 eV"}, "conduction offset": {"bar": "missed, with a mean error in a change of 0.70 eV, against a bar of 0.35 and 1.42 for predicting no change", "least_change_taken_as_resolved": "0.95 eV"}}}, "known_limit": "Our DFT code often warns that a k-mesh, which is shifted off Γ, lacks the crystal's symmetry. For 107 bulk crystals with that warning, the HSE06 gaps were within 0.1 eV of VASP's. Its effect on the slabs is untested.", "warnings": ["Spin–orbit coupling may close or invert Ge₂Sb₂Te₅'s gap, which these edges don't allow for, so they may be out by a few tenths of an eV.", "Ge₂Sb₂Te₅ is a small ordered cell, which stands for a crystal whose mixed atoms are usually disordered. Its gap and band edges may differ from a random one's by a few tenths of an eV.", "Nothing tests how far the two crystals would react in time, or whether this interface could be grown. Other faces, endings or oxygen contents can give very different values."], "substrate": {"formula": "Zr3GeO8", "space_group": "I-42m", "lattice_lengths_A": [5.009, 5.009, 10.454], "face": "(001)", "cells_in_the_ending": 1, "outer_planes_before_relaxing": "O₂, ZrGe at 0.9 Å, O₂ at 1.9 Å, O₂ at 2.6 Å", "on_the_relaxed_bare_face": "each element's outermost atom lies at a depth of 0.0 Å for O, 0.7 Å for Ge and 0.9 Å for Zr", "hse06_gap_eV": 5.72, "r2scan_rvv10_gap_without_spin_orbit_coupling_eV": 4.58, "spin_orbit_coupling_included": true, "bare_ionisation_energy_eV": 8.66, "bare_electron_affinity_eV": 2.94}, "film": {"formula": "Ge2Sb2Te5", "space_group": "P-3m1", "lattice_lengths_A": [4.243, 4.243, 17.33], "face": "(0001)", "cells_in_the_ending": 1, "outer_planes_before_relaxing": "Te, Sb at 1.7 Å", "on_the_relaxed_bare_face": "each element's outermost atom lies at a depth of 0.0 Å for Te, 1.7 Å for Sb and 5.5 Å for Ge", "note": "The lattice lengths are the unstrained crystal's, and the bare levels the strained film's.", "hse06_gap_eV": 0.33, "r2scan_rvv10_gap_without_spin_orbit_coupling_eV": 0.37, "spin_orbit_coupling_included": true, "bare_ionisation_energy_eV": 4.58, "bare_electron_affinity_eV": 4.25}, "fit": "5 cells of Ge₂Sb₂Te₅(0001) on 3 of Zr₃GeO₈(001), with [1-100] along [110], in 75.3 Å² and 234 atoms; the film is strained by +0.2% and −3.6% in the plane and +1.9% along its normal", "values": {"valence_offset_eV": 3.89, "conduction_offset_eV": -1.49, "work_of_separation_J_per_m2": 0.34, "shortest_distance_across_A": 3.25, "interface_dipole_eV": -0.19, "alignment": "straddling (type I), with the lower conduction edge in Ge₂Sb₂Te₅ and the higher valence edge in Ge₂Sb₂Te₅"}, "standard_errors": {"work_of_separation_J_per_m2": 0.01, "valence_offset_eV": 0.01, "conduction_offset_eV": 0.01, "interface_dipole_eV": 0.08}, "definitions": {"valence_offset_eV": "The film's valence edge less the substrate's.", "conduction_offset_eV": "The film's conduction edge less the substrate's.", "work_of_separation_J_per_m2": "The energy to part the interface into two relaxed slabs, with the film still strained.", "shortest_distance_across_A": "The shortest distance between an atom of the substrate and one of the film.", "interface_dipole_eV": "How far joining raises the film's levels against the substrate's, from where a common vacuum level puts them.", "standard_errors": "Rough allowances for tied endings, a field in a slab, charge in r²SCAN's bands or a semimetal's gap on the k-mesh. They aren't statistical, and leave out the method's own error."}, "search": ["the learned potential PET-MAD, with D3's dispersion, relaxed 32 placings of 2 pairs of endings, and has a work of separation of 0.37 J/m² for this one", "Zr₃GeO₈ ends, before relaxing and in one cell of its face, in O₂, ZrGe at 0.9 Å, O₂ at 1.9 Å, O₂ at 2.6 Å", "Ge₂Sb₂Te₅ ends, before relaxing and in one cell of its face, in Te, Sb at 1.7 Å"], "other_endings": ["in the same DFT with Zr₃GeO₈ ending in O₂, Zr₂ at 1.0 Å, O₂ at 1.9 Å, O₂ at 2.6 Å, which ranks 0.01 J/m² behind: valence offset +3.86 eV, conduction offset −1.52 eV, dipole −0.34 eV and work of separation 0.33 J/m², with a bare ionisation energy of 8.78 eV for Zr₃GeO₈ and Te–O nearest across (its joined cell's furthest atom, of O, moved 0.34 Å)", "another pair of endings ties with the first, in this ranking or in the potential's alone, so its values could have come first"], "bonding": "shortest distance across 3.25 Å (Te–O, the film's atom first); contacts within 1.17 times their covalent radii and 0.7 Å of both atoms' shortest: none", "structure": {"cell_A": [[5.009, 5.009, 0.0], [-10.018, 5.009, 0.0], [0.0, 0.0, 69.12]], "symbols": "O O Zr Zr O O O O Zr Ge O O O O Zr Zr O O O O Zr Ge O O O O Zr Zr O O O O Zr Ge O O O O Zr Zr O O O O Zr Ge O O O O Zr Zr O O O O Zr Ge O O O O Zr Zr O O O O Zr Ge O O O O Zr Zr O O O O Zr Ge O O O O Zr Zr O O O O Zr Ge O O O O Zr Zr O O O O Zr Ge O O O O Zr Zr O O O O Zr Ge O O O O Zr Zr O O O O Zr Ge O O O O Zr Zr O O O O Zr Ge O O Te Sb Te Ge Te Ge Te Sb Te Te Sb Te Ge Te Ge Te Sb Te Te Sb Te Ge Te Ge Te Sb Te Te Sb Te Ge Te Ge Te Sb Te Te Sb Te Ge Te Ge Te Sb Te Te Sb Te Ge Te Ge Te Sb Te Te Sb Te Ge Te Ge Te Sb Te Te Sb Te Ge Te Ge Te Sb Te Te Sb Te Ge Te Ge Te Sb Te Te Sb Te Ge Te Ge Te Sb Te", "substrate_atoms": 144, "positions_from_the_learned_potential_A": [[-3.85, 6.19, 7.07], [-6.18, 3.85, 7.08], [-5.01, 7.52, 8.03], [-2.51, 5.02, 8.03], [-1.5, 6.52, 8.92], [-3.51, 8.52, 8.92], [-3.94, 6.09, 9.75], [-6.08, 3.93, 9.75], [-2.51, 7.51, 10.64], [-5.01, 5.01, 10.66], [-3.93, 8.94, 11.57], [-1.08, 6.09, 11.57], [-6.53, 3.49, 12.32], [-3.49, 6.53, 12.32], [-2.5, 5.01, 13.27], [-5.01, 7.51, 13.27], [-4.02, 9.03, 14.22], [-0.99, 5.99, 14.22], [-6.44, 3.57, 14.94], [-3.57, 6.44, 14.94], [-5.01, 5.01, 15.88], [-2.5, 7.51, 15.88], [-1.44, 6.44, 16.82], [-3.57, 8.58, 16.82], [-4.02, 5.99, 17.54], [-5.99, 4.02, 17.54], [-5.01, 7.51, 18.5], [-2.5, 5.01, 18.5], [-1.52, 6.53, 19.45], [-3.49, 8.5, 19.45], [-3.94, 6.08, 20.17], [-6.08, 3.94, 20.17], [-2.5, 7.51, 21.11], [-5.01, 5.01, 21.11], [-3.94, 8.95, 22.05], [-1.07, 6.08, 22.05], [-6.54, 3.49, 22.81], [-3.48, 6.54, 22.82], [-2.51, 5.0, 23.72], [-5.0, 7.52, 23.72], [-4.1, 9.11, 24.63], [-1.03, 6.05, 24.65], [-6.51, 3.67, 25.57], [-3.67, 6.51, 25.59], [-5.08, 5.06, 26.28], [-2.57, 7.58, 26.52], [-1.4, 6.44, 27.25], [-3.72, 8.76, 27.25], [1.16, 1.18, 7.07], [3.84, 3.85, 7.08], [-0.0, 2.51, 8.03], [-7.52, 5.02, 8.03], [-6.51, 6.52, 8.92], [1.5, 3.51, 8.92], [1.07, 1.08, 9.75], [-6.08, 8.94, 9.75], [2.5, 2.51, 10.64], [-0.0, 0.0, 10.66], [1.08, 3.93, 11.57], [-6.09, 6.09, 11.57], [3.49, 3.49, 12.32], [1.52, 1.52, 12.32], [-7.51, 5.01, 13.27], [-0.0, 2.5, 13.27], [0.99, 4.02, 14.22], [-5.99, 5.99, 14.22], [3.57, 3.57, 14.94], [1.44, 1.44, 14.94], [0.0, 0.0, 15.88], [2.5, 2.5, 15.88], [-6.44, 6.44, 16.82], [1.44, 3.57, 16.82], [0.99, 0.99, 17.54], [4.02, 4.02, 17.54], [-0.0, 2.5, 18.5], [-7.51, 5.01, 18.5], [-6.53, 6.53, 19.45], [1.52, 3.49, 19.45], [1.07, 1.07, 20.17], [-6.08, 8.95, 20.17], [2.5, 2.5, 21.11], [0.0, 0.0, 21.11], [1.07, 3.94, 22.05], [-6.07, 6.08, 22.05], [3.47, 3.48, 22.82], [1.53, 1.53, 22.81], [-7.52, 5.0, 23.72], [0.02, 2.52, 23.71], [0.92, 4.1, 24.63], [-6.04, 6.04, 24.65], [3.51, 3.68, 25.59], [1.35, 1.51, 25.57], [-0.06, 0.08, 26.28], [2.44, 2.58, 26.51], [-6.43, 6.42, 27.25], [1.28, 3.74, 27.25], [1.16, 6.19, 7.07], [-1.17, 3.85, 7.08], [-5.01, 2.51, 8.03], [2.5, 5.02, 8.03], [-1.5, 1.51, 8.92], [-3.51, 3.51, 8.92], [1.07, 6.09, 9.75], [-1.07, 3.93, 9.75], [-2.51, 2.51, 10.64], [-0.0, 5.01, 10.66], [-3.93, 3.93, 11.57], [-1.08, 1.08, 11.57], [-1.52, 3.49, 12.32], [1.52, 6.53, 12.32], [2.5, 5.01, 13.27], [0.0, 7.51, 13.27], [-4.02, 4.02, 14.22], [-0.99, 0.99, 14.22], [-1.44, 3.57, 14.94], [1.44, 6.44, 14.94], [-0.0, 5.01, 15.88], [-2.5, 2.5, 15.88], [-1.44, 1.44, 16.82], [-3.57, 3.57, 16.82], [0.99, 5.99, 17.54], [-0.99, 4.02, 17.54], [0.0, 7.51, 18.5], [2.5, 5.01, 18.5], [-1.52, 1.52, 19.45], [-3.49, 3.49, 19.45], [1.07, 6.08, 20.17], [-1.07, 3.94, 20.17], [-2.5, 2.5, 21.11], [-0.0, 5.01, 21.11], [-3.94, 3.94, 22.05], [-1.07, 1.07, 22.05], [-1.53, 3.48, 22.82], [1.53, 6.54, 22.81], [2.5, 5.01, 23.72], [-5.0, 2.52, 23.71], [-4.1, 4.1, 24.63], [-1.03, 1.04, 24.65], [-1.5, 3.68, 25.59], [1.35, 6.51, 25.57], [-0.06, 5.08, 26.28], [-2.57, 2.58, 26.52], [-1.41, 1.43, 27.25], [-3.75, 3.73, 27.25], [-0.76, 6.27, 62.05], [-0.07, 3.96, 60.31], [1.62, 5.66, 58.26], [-0.69, 6.35, 56.58], [-0.01, 4.02, 54.83], [1.66, 5.69, 53.08], [-0.67, 6.37, 51.39], [0.0, 4.04, 49.32], [1.69, 5.72, 47.58], [-0.71, 6.32, 44.4], [-0.03, 4.0, 42.67], [1.64, 5.68, 40.6], [-0.69, 6.35, 38.91], [-0.01, 4.02, 37.16], [1.66, 5.69, 35.42], [-0.65, 6.37, 33.75], [0.04, 4.1, 31.67], [1.7, 5.79, 29.94], [-3.77, 9.27, 62.05], [-3.08, 6.97, 60.31], [-6.39, 3.65, 58.26], [-3.7, 9.36, 56.58], [-3.01, 7.02, 54.83], [-6.36, 3.69, 53.08], [-8.68, 4.36, 51.39], [-3.0, 7.04, 49.32], [-6.32, 3.72, 47.58], [-3.72, 9.33, 44.4], [-3.04, 7.01, 42.67], [-6.37, 3.67, 40.6], [-3.7, 9.36, 38.91], [-3.01, 7.02, 37.16], [-6.36, 3.69, 35.42], [-8.68, 4.38, 33.75], [-2.96, 7.09, 31.7], [-6.26, 3.8, 29.93], [-4.77, 5.27, 62.05], [-4.08, 2.96, 60.31], [-2.38, 4.65, 58.26], [-4.7, 5.35, 56.58], [-4.02, 3.02, 54.83], [-2.35, 4.69, 53.08], [-4.67, 5.37, 51.39], [-4.0, 3.03, 49.32], [-2.32, 4.72, 47.58], [-4.72, 5.32, 44.4], [-4.04, 3.0, 42.67], [-2.36, 4.67, 40.6], [-4.7, 5.35, 38.91], [-4.02, 3.02, 37.16], [-2.35, 4.69, 35.42], [-4.64, 5.4, 33.76], [-3.95, 3.08, 31.64], [-2.25, 4.76, 29.97], [-1.76, 2.26, 62.05], [3.94, 4.96, 60.31], [0.62, 1.65, 58.26], [-1.69, 2.35, 56.58], [4.0, 5.02, 54.83], [0.65, 1.68, 53.08], [-1.67, 2.36, 51.39], [4.01, 5.04, 49.32], [0.69, 1.71, 47.58], [-1.72, 2.32, 44.4], [3.97, 5.0, 42.67], [0.64, 1.67, 40.6], [-1.69, 2.35, 38.91], [4.0, 5.02, 37.16], [0.65, 1.68, 35.42], [-1.66, 2.38, 33.77], [4.08, 5.08, 31.68], [0.75, 1.73, 29.94], [2.24, 3.26, 62.05], [-7.08, 5.96, 60.31], [-5.39, 7.66, 58.26], [2.32, 3.35, 56.58], [-7.02, 6.02, 54.83], [-5.36, 7.69, 53.08], [2.34, 3.36, 51.39], [-7.01, 6.04, 49.32], [-5.32, 7.72, 47.58], [2.29, 3.32, 44.4], [-7.05, 6.0, 42.67], [-5.37, 7.68, 40.6], [2.32, 3.35, 38.91], [-7.02, 6.02, 37.16], [-5.36, 7.69, 35.42], [2.36, 3.38, 33.78], [-6.97, 6.09, 31.64], [-5.28, 7.79, 29.97]], "relaxed_positions_A": [[-3.85, 6.19, 7.07], [-6.18, 3.85, 7.08], [-5.01, 7.52, 8.03], [-2.51, 5.02, 8.03], [-1.5, 6.52, 8.92], [-3.51, 8.52, 8.92], [-3.94, 6.09, 9.75], [-6.08, 3.93, 9.75], [-2.51, 7.51, 10.64], [-5.01, 5.01, 10.66], [-3.93, 8.94, 11.57], [-1.08, 6.09, 11.57], [-6.53, 3.49, 12.32], [-3.49, 6.53, 12.32], [-2.5, 5.01, 13.27], [-5.01, 7.51, 13.27], [-4.02, 9.03, 14.22], [-0.99, 5.99, 14.22], [-6.44, 3.57, 14.94], [-3.57, 6.44, 14.94], [-5.01, 5.01, 15.88], [-2.5, 7.51, 15.88], [-1.44, 6.44, 16.82], [-3.57, 8.58, 16.82], [-4.02, 5.99, 17.54], [-5.99, 4.02, 17.54], [-5.01, 7.51, 18.5], [-2.5, 5.01, 18.5], [-1.52, 6.53, 19.45], [-3.49, 8.5, 19.45], [-3.94, 6.08, 20.17], [-6.08, 3.94, 20.17], [-2.5, 7.51, 21.11], [-5.01, 5.01, 21.11], [-3.94, 8.95, 22.03], [-1.07, 6.08, 22.03], [-6.54, 3.49, 22.8], [-3.48, 6.54, 22.81], [-2.51, 5.0, 23.74], [-5.0, 7.53, 23.74], [-4.1, 9.12, 24.61], [-1.02, 6.03, 24.63], [-6.51, 3.66, 25.53], [-3.67, 6.51, 25.57], [-5.09, 5.06, 26.29], [-2.57, 7.59, 26.51], [-1.4, 6.43, 27.21], [-3.72, 8.76, 27.21], [1.16, 1.18, 7.07], [3.84, 3.85, 7.08], [-0.0, 2.51, 8.03], [-7.52, 5.02, 8.03], [-6.51, 6.52, 8.92], [1.5, 3.51, 8.92], [1.07, 1.08, 9.75], [-6.08, 8.94, 9.75], [2.5, 2.51, 10.64], [-0.0, 0.0, 10.66], [1.08, 3.93, 11.57], [-6.09, 6.09, 11.57], [3.49, 3.49, 12.32], [1.52, 1.52, 12.32], [-7.51, 5.01, 13.27], [0.0, 2.5, 13.27], [0.99, 4.02, 14.22], [-5.99, 5.99, 14.22], [3.57, 3.57, 14.94], [1.44, 1.44, 14.94], [0.0, 0.0, 15.88], [2.5, 2.5, 15.88], [-6.44, 6.44, 16.82], [1.44, 3.57, 16.82], [0.99, 0.99, 17.54], [4.02, 4.02, 17.54], [0.0, 2.5, 18.5], [-7.51, 5.01, 18.5], [-6.53, 6.53, 19.45], [1.52, 3.49, 19.45], [1.07, 1.07, 20.17], [-6.08, 8.95, 20.17], [2.5, 2.5, 21.11], [0.0, 0.0, 21.11], [1.07, 3.94, 22.03], [-6.08, 6.08, 22.03], [3.48, 3.49, 22.81], [1.52, 1.53, 22.8], [-7.52, 5.0, 23.73], [0.01, 2.52, 23.73], [0.91, 4.11, 24.61], [-6.03, 6.03, 24.62], [3.51, 3.66, 25.56], [1.35, 1.51, 25.54], [-0.05, 0.08, 26.3], [2.44, 2.57, 26.51], [-6.44, 6.41, 27.21], [1.28, 3.74, 27.22], [1.16, 6.19, 7.07], [-1.17, 3.85, 7.08], [-5.01, 2.51, 8.03], [2.5, 5.02, 8.03], [-1.5, 1.51, 8.92], [-3.51, 3.51, 8.92], [1.07, 6.09, 9.75], [-1.07, 3.93, 9.75], [-2.51, 2.51, 10.64], [-0.0, 5.01, 10.66], [-3.93, 3.93, 11.57], [-1.08, 1.08, 11.57], [-1.52, 3.49, 12.32], [1.52, 6.53, 12.32], [2.5, 5.01, 13.27], [0.0, 7.51, 13.27], [-4.02, 4.02, 14.22], [-0.99, 0.99, 14.22], [-1.44, 3.57, 14.94], [1.44, 6.44, 14.94], [0.0, 5.01, 15.88], [-2.5, 2.5, 15.88], [-1.44, 1.44, 16.82], [-3.57, 3.57, 16.82], [0.99, 5.99, 17.54], [-0.99, 4.02, 17.54], [0.0, 7.51, 18.5], [2.5, 5.01, 18.5], [-1.52, 1.52, 19.45], [-3.49, 3.49, 19.45], [1.07, 6.08, 20.17], [-1.07, 3.94, 20.17], [-2.5, 2.5, 21.11], [0.0, 5.01, 21.11], [-3.94, 3.94, 22.03], [-1.07, 1.07, 22.03], [-1.53, 3.49, 22.81], [1.52, 6.54, 22.8], [2.5, 5.01, 23.73], [-5.0, 2.52, 23.73], [-4.11, 4.11, 24.61], [-1.02, 1.03, 24.63], [-1.5, 3.67, 25.56], [1.36, 6.51, 25.54], [-0.06, 5.08, 26.3], [-2.57, 2.58, 26.51], [-1.4, 1.42, 27.22], [-3.75, 3.72, 27.21], [-0.77, 6.26, 62.0], [-0.08, 3.95, 60.26], [1.61, 5.65, 58.21], [-0.7, 6.35, 56.53], [-0.02, 4.01, 54.78], [1.64, 5.68, 53.04], [-0.68, 6.36, 51.34], [-0.01, 4.03, 49.28], [1.68, 5.71, 47.54], [-0.73, 6.32, 44.35], [-0.05, 3.99, 42.62], [1.63, 5.67, 40.56], [-0.7, 6.35, 38.87], [-0.02, 4.01, 37.12], [1.64, 5.68, 35.37], [-0.66, 6.37, 33.67], [0.04, 4.1, 31.64], [1.69, 5.78, 29.88], [-3.78, 9.27, 62.0], [-3.09, 6.96, 60.26], [-6.4, 3.65, 58.21], [-3.71, 9.35, 56.53], [-3.03, 7.02, 54.78], [-6.37, 3.68, 53.04], [-8.69, 4.36, 51.34], [-3.02, 7.04, 49.28], [-6.34, 3.71, 47.54], [-3.73, 9.32, 44.35], [-3.05, 7.0, 42.62], [-6.38, 3.67, 40.56], [-3.71, 9.35, 38.87], [-3.03, 7.02, 37.12], [-6.37, 3.68, 35.37], [-8.68, 4.38, 33.67], [-2.96, 7.09, 31.66], [-6.26, 3.8, 29.86], [-4.78, 5.26, 62.0], [-4.09, 2.95, 60.26], [-2.4, 4.65, 58.21], [-4.71, 5.35, 56.53], [-4.03, 3.01, 54.78], [-2.36, 4.68, 53.04], [-4.69, 5.36, 51.34], [-4.02, 3.03, 49.28], [-2.33, 4.71, 47.54], [-4.73, 5.31, 44.35], [-4.06, 2.99, 42.62], [-2.38, 4.67, 40.56], [-4.71, 5.35, 38.87], [-4.03, 3.01, 37.12], [-2.36, 4.68, 35.37], [-4.65, 5.4, 33.68], [-3.95, 3.07, 31.58], [-2.24, 4.75, 29.91], [-1.78, 2.25, 62.0], [3.92, 4.96, 60.26], [0.61, 1.64, 58.21], [-1.7, 2.34, 56.53], [3.98, 5.01, 54.78], [0.64, 1.68, 53.04], [-1.68, 2.35, 51.34], [4.0, 5.03, 49.28], [0.68, 1.71, 47.54], [-1.73, 2.31, 44.35], [3.96, 5.0, 42.62], [0.63, 1.66, 40.56], [-1.7, 2.34, 38.87], [3.98, 5.01, 37.12], [0.64, 1.68, 35.37], [-1.67, 2.38, 33.7], [4.07, 5.08, 31.65], [0.74, 1.72, 29.88], [2.23, 3.26, 62.0], [-7.1, 5.96, 60.26], [-5.4, 7.65, 58.21], [2.3, 3.34, 56.53], [-7.04, 6.01, 54.78], [-5.37, 7.69, 53.04], [2.33, 3.36, 51.34], [-7.02, 6.03, 49.28], [-5.33, 7.72, 47.54], [2.28, 3.31, 44.35], [-7.06, 6.0, 42.62], [-5.38, 7.67, 40.56], [2.3, 3.34, 38.87], [-7.04, 6.01, 37.12], [-5.37, 7.69, 35.37], [2.35, 3.37, 33.7], [-6.97, 6.09, 31.58], [-5.29, 7.79, 29.92]], "largest_force_eV_per_A": 0.054}, "run_times": ["structure search with the learned potential PET-MAD and D3 (234 atoms): 968 s on 16 vCPUs (Intel Xeon).", "r²SCAN+rVV10 potentials and edges of a bulk crystal in our DFT code, 2 runs (9 to 12 atoms): 9 s each on 16 vCPUs (AMD EPYC, Intel Xeon).", "HSE06 band edges of a bulk crystal in our DFT code, 2 runs (9 to 12 atoms): 13 to 17 s each on 16 vCPUs (AMD EPYC).", "r²SCAN+rVV10 relaxation of a slab in our DFT code, 5 runs (90 to 234 atoms): 138 to 2,788 s each on 16 vCPUs (AMD EPYC, Intel Xeon).", "r²SCAN+rVV10 single point of a slab in our DFT code, 5 runs (90 to 234 atoms): 80 to 716 s each on 16 vCPUs (AMD EPYC, Intel Xeon)."]}